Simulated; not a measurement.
{"title": "A molecule breaks one of a surface atom's bonds (the etchant: Br₂; the proton's relay: none; the surface: Ge(110), with one H on each top Ge atom; the site: 1; the bond: to *Ge (a back bond); the atom's end groups: Br₃; the atom's bonds to the solid: 1; the earlier steps: 2 × HBr)", "sort": "a molecule breaks one of a surface atom's bonds", "series": [{"series": "A molecule breaks one of a surface atom's bonds (the proton's relay: none; the surface: Ge(110), with one H on each top Ge atom; the site: 1; the bond: to *Ge (a back bond); the atom's end groups: Br₃; the atom's bonds to the solid: 1; the earlier steps: 2 × HBr)", "what_changes": "the etchant", "here": "Br₂"}, {"series": "A molecule breaks one of a surface atom's bonds (the etchant: Br₂; the proton's relay: none; the atom's end groups: Br₃; the atom's bonds to the solid: 1; the earlier steps: 2 × HBr; the kind of bond: one to the solid)", "what_changes": "the surface and its site", "here": "Ge(110), with one H on each top Ge atom; site 1; (*Ge)GeBr₃; bond to *Ge (a back bond)"}, {"series": "A molecule breaks one of a surface atom's bonds (the etchant: Br₂; the proton's relay: none; the surface: Ge(110), with one H on each top Ge atom; the site: 1; the atom's end groups at first: Br; the kind of bond: one to the solid; the earlier steps' gas: HBr)", "what_changes": "the number of earlier steps on that atom, and where an atom has unlike bonds the one that breaks", "here": "2, (*Ge)GeBr₃, bond to *Ge (a back bond)"}, {"series": "A molecule breaks one of a surface atom's bonds (the etchant: X₂; the proton's relay: none; the surface: Ge(110), with one H on each top Ge atom; the site: 1; the bond: to *Ge (a back bond); the atom's end groups: X₃; the atom's bonds to the solid: 1; the earlier steps: 2 × HX)", "what_changes": "the halogen X", "here": "Br"}], "method": "The structures were to be converged with r²SCAN+rVV10 on a slab, in the DFT code, after any search for them with a learned potential.", "no_result": "The step wasn't searched, since the product of the earlier step (*Ge)(*GeH)GeBr₂ + HBr(g) → (*Ge)GeBr₃ + *GeH₂ rearranged as it relaxed. ", "run_times": ["r²SCAN+rVV10 relaxation, with the learned potential PET-MAD choosing the steps, 6 runs (84 to 88 atoms): 169 to 220 s each on 16 vCPUs (AMD EPYC, Intel Xeon).", "r²SCAN+rVV10 single point, with a search for lower electronic states, 6 runs (84 to 88 atoms): 127 to 535 s each on 16 vCPUs (AMD EPYC, AMD EPYC 9755, Intel Xeon, Intel Xeon 6975P-C).", "search for the lowest product with the learned potential PET-MAD and D3(BJ), 3 runs (86 to 88 atoms): 180 to 293 s each on 16 vCPUs (AMD EPYC).", "r²SCAN+rVV10 relaxation of a molecule in the DFT code, with the learned potential PET-MAD choosing the steps (2 atoms): 11 s on 8 vCPUs (AMD EPYC).", "r²SCAN+rVV10 single point of a molecule in the DFT code, with a search for lower electronic states (2 atoms): 13 s on 8 vCPUs (AMD EPYC)."]}